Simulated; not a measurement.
{"formula": "Y7RuBr12", "space_group": "R-3", "property": "magnetic ground state among collinear orders", "method": {"name": "r²SCAN+rVV10", "program": "dft", "known_error": "On oxides and halides that come out as metals without a U in our tests, it told rightly whether a magnet has a net moment or is an antiferromagnet in 25 of 44, and gave moments to 32 of 38 that have no magnetic order. Its competing phases and elements may have used any of our builds. Put on one zero, their energies agreed within 0.13 meV per atom in nine of ten, but about one magnetic run in fifty ended in another state."}, "notes": ["The moments are spins alone, and a site's is that within a sphere whose radius is about 0.4 of its atom's shortest bond.", "A label such as Y1 counts that element's sites, in the structure's order.", "Without a U, r²SCAN+rVV10 can turn an insulating oxide or halide with moments into a metal.", "r²SCAN+rVV10 can give a metal moments that are too large, or that the real one lacks, and can choose the wrong order."], "caution": "Some of these results are doubtful; see the notes after them.", "values": {"magnetic_order": "ferromagnetic", "kind_of_order_is_decided_in_this_method": true, "net_moment_μB_per_formula_unit": 1.0, "magnetisation_T": 0.019, "site_moments_μB": {"Y1": -0.09, "Y2": 0.06, "Ru": -0.1}, "spin_polarisation_at_fermi_level_percent": -97, "whole_band_gap_of_the_insulating_spin_eV": 0.42, "list_of_orders": [{"order": "parallel spins", "energy_meV_per_magnetic_atom": 0}, {"order": "no moments", "energy_meV_per_magnetic_atom": 10.8}]}, "structure": {"cell": {"a": 14.578, "c": 9.916}, "sites": [["Y", "3a", 0, 0, 0], ["Y", "18f", 0.0453, 0.1661, 0.3467], ["Ru", "3b", 0, 0, 0.5], ["Br", "18f", 0.0205, 0.5882, 0.1604], ["Br", "18f", 0.0505, 0.183, 0.8459]], "relaxed_in": "r²SCAN+rVV10", "starting_structure": "a guess, made by putting other elements into another crystal's structure, and relaxing or resizing it with learned potentials"}, "ground_state": {"method": "r²SCAN+rVV10", "program": "dft", "energy_above_hull_meV_per_atom": 13}, "notes_on_the_results": {"notes": ["By their coarse meshes of k-points, the list's energies can be several meV off.", "The polarisation is averaged over about 0.1 eV, and is negative since it favours the minority spin.", "The pairs that Br bridges at over 140° are Y–Br–Y at 5.91 Å (176°), all parallel.", "This is the lowest state found from seven collinear starts. The list's distances and energies, per Y or Ru atom, are from rougher runs with fewer k-points, on the structure relaxed from parallel spins. With the full k-points, and relaxed only where that promised a gain, the best other state lies 10.1 meV per Y or Ru atom higher.", "It is a half-metal, with its gap in the majority spin."]}}